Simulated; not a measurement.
{"title": "Diffusion of Nb through Pd₂Si, as an interstitial", "series": ["Guests in Pd₂Si, between the sites", "Nb in silicides, between the sites"], "method": "Plane-wave PAW DFT in our DFT code, in a neutral periodic cell of the ideal crystal, of fixed size, at 0 K, with no zero-point energy or spin–orbit coupling. The learned potential PET-OMat-S 1.0 proposed starting structures, and gives none of the values. r²SCAN relaxed them with quicker settings: a 2×2×2 k-mesh, a smearing of 0.2 eV, coarser grids, larger cores for a host's late metals, and plane waves that fade out around 390 eV. r²SCAN's energies are single points at those structures, on a 6×6×5 mesh (interpolated from a coarser one) with that cutoff at 390 eV and a search for lower electronic and magnetic states, and are extrapolated from a smearing of 0.1 eV to none. PBEsol, RPBE and optB86b-vdW gave single points on the coarse mesh, with spin only where r²SCAN has moments and with those structures stretched to each one's own lattice, and take r²SCAN's correction for the mesh.", "search": "The potential found 15 forms and tried 65 paths between them. r²SCAN then made 23 relaxations, screened the saddles that could matter by single points, and made 12 climbing-image elastic bands, from bent starts. No saddle's vibrations were calculated. The search lets the guest push out a host atom that stays near, but adds no other defect to the ideal crystal. This is diffusion through the perfect lattice, while in a real film grain boundaries are often much faster.", "definitions": "The migration barrier is the highest saddle of the lowest path found on which the guest can travel without end, over the defect's lowest form. The highest saddle over the guest's own element is the solution energy plus the barrier. The guest comes from body-centred cubic Nb. A relaxation volume is by how much the defect would swell the crystal at a fixed shape (which the bulk modulus also assumes), and directions are on the conventional cell's three axes.", "known_errors": "Interstitials' barriers in compounds haven't been checked against measurements. In tests, a final mesh 1.6 times as dense moved 9 barriers by 0.01 eV on average (0.4% of their size, and 0.03 eV at most), and 21 vacancies' formation energies by 0.03 eV on average (1.4% of their size, and 0.13 eV at most). Cells of twice the size moved 14 barriers by 0.09 eV on average (3.0% of their size, and 0.39 eV at most), and 12 vacancies' formation energies by 0.07 eV on average (2.3% of their size, and 0.29 eV at most). VASP in our DFT code's place moved 7 barriers by 0.01 eV on average (0.3% of their size, and 0.02 eV at most), and 4 vacancies' formation energies by 0.01 eV on average (0.3% of their size, and 0.02 eV at most). The search can miss a lower path or form. Of 53 routes that a test searched again, twice as hard and with other potentials, 4 ended with a saddle or a resting form over 0.1 eV lower, and 2 with one that much higher, by up to 23% of the barrier. ", "doubts": ["Some of these results are doubtful; see the notes after them."], "host": {"name": "Pd₂Si", "structure": "Fe₂P type", "space_group": "P-62m (189)", "r²SCAN lattice constants, Å": [6.468, 6.468, 3.505], "r²SCAN bulk modulus, GPa": 194, "supercell": "108 sites, at least 11.2 Å from their images", "formation energy, eV per atom": {"r²SCAN": -0.69, "PBEsol": -0.76, "RPBE": -0.66, "optB86b-vdW": -0.67}, "r²SCAN mean Bader charges, e": {"Pd": -0.39, "Si": 0.78}, "r²SCAN chemical potentials, in eV from the pure elements'": {"Pd-rich": {"Pd": 0.0, "Si": -2.08}, "Si-rich": {"Pd": -1.04, "Si": 0.0}}}, "values": {"migration barrier, eV": {"r²SCAN": 2.28, "PBEsol": 2.52, "RPBE": 2.03, "optB86b-vdW": 2.33}, "solution energy, eV": {"r²SCAN": 1.35, "PBEsol": 1.51, "RPBE": 1.25, "optB86b-vdW": 1.39}, "highest saddle over the guest's own element, eV": {"r²SCAN": 3.62, "PBEsol": 4.02, "RPBE": 3.28, "optB86b-vdW": 3.71}, "directions": "That barrier is for travel along [0 0 1] or any equivalent.", "migration barrier in all three dimensions, eV": {"r²SCAN": 3.29, "PBEsol": 3.44, "RPBE": 3.0, "optB86b-vdW": 3.24}, "agreement": "r²SCAN, PBEsol, RPBE and optB86b-vdW put the migration barrier from 2.03 to 2.52 eV, a spread of 21% of r²SCAN's value."}, "rates": {"about": "Each is log₁₀ of a rate in s⁻¹, as ν exp(−E/kT) with that functional's energy. ν is 2.8 THz, the frequency in a sine-shaped well of the limiting hop's r²SCAN height, length and mass. That leaves out the entropy and the number of equivalent hops, which can add two or more decades, and an error of 0.1 eV is 0.75 decades at 400 °C.", "one interstitial's passages over the highest saddle": {"100 °C": {"r²SCAN": -18.3, "PBEsol": -21.6, "RPBE": -15.0, "optB86b-vdW": -19.0}, "400 °C": {"r²SCAN": -4.6, "PBEsol": -6.4, "RPBE": -2.8, "optB86b-vdW": -5.0}, "800 °C": {"r²SCAN": 1.8, "PBEsol": 0.6, "RPBE": 2.9, "optB86b-vdW": 1.5}}}, "the lowest form, in r²SCAN": {"form": "The guest lies off the sites, 1.75 Å from the nearest. Empty or shared sites: Si (1.8 Å from the guest), Si (1.8 Å from the guest). An atom of Si (2.6 Å from the guest) lies off the sites, 2.39 Å from an atom of Pd. An atom of Si (2.6 Å from the guest) lies off the sites, 2.39 Å from an atom of Pd.", "guest's nearest atoms' distances, Å": {"Pd": [2.53, 2.53, 2.53, 2.94, 2.94, 2.94, 2.94, 2.94, 2.94], "Si": [2.57, 2.57]}, "guest's Bader charge, e": 1.22, "guest's Bader volume, Å³": 13.3, "guest's moment, μB": 0.0, "relaxation volume, Å³": 21.0, "atoms around the guest (x y z from it, Å)": "Pd 2.44 -0.65 0.00; Pd -1.81 -1.77 0.00; Pd -0.65 2.45 0.00; Si 0.00 0.01 2.57; Si 0.00 0.01 -2.57; Pd 0.81 -2.19 -1.79; Pd 0.81 -2.19 1.79; Pd -2.31 0.42 -1.78; Pd -2.31 0.42 1.78; Pd 1.50 1.81 -1.78; Pd 1.50 1.81 1.78"}, "the highest saddle, in r²SCAN": {"on a hop in which": "an atom of Si moves 2.93 Å, the guest moves 1.98 Å, an atom of Pd moves 1.83 Å and an atom of Pd moves 1.81 Å", "guest's nearest atoms' distances, Å": {"Si": [2.45, 2.6, 2.71], "Pd": [2.49, 2.64, 2.77, 2.88, 2.97, 3.02]}, "guest's Bader charge, e": 1.23, "guest's Bader volume, Å³": 13.8, "guest's moment, μB": 0.0, "relaxation volume, Å³": 31.4, "atoms around the guest (x y z from it, Å)": "Si 1.81 1.64 -0.20; Pd -2.40 -0.56 0.29; Si 0.81 1.28 2.11; Pd 1.77 -1.08 -1.63; Si 0.90 -2.55 0.23; Pd -1.62 1.68 -1.49; Pd 1.74 -1.04 2.05; Pd -0.85 -2.40 -1.52; Pd -1.59 1.65 1.96; Si -2.32 -0.53 -2.14; Pd -0.87 -2.38 1.97; Pd -0.28 -0.18 -3.27; Pd 0.16 3.36 0.16; Pd 3.48 0.10 0.21"}, "path": {"about": "Energies here are r²SCAN's with the quicker settings, over form A, which is the lowest with the final ones. These hops can be repeated without end, and each round advances the guest by 7.01 Å along [0 0 1] on average.", "forms": {"A": {"energy, eV": 0.0, "form": "The guest lies off the sites, 1.75 Å from the nearest. Empty or shared sites: Si (1.8 Å from the guest), Si (1.8 Å from the guest). An atom of Si (2.6 Å from the guest) lies off the sites, 2.39 Å from an atom of Pd. An atom of Si (2.6 Å from the guest) lies off the sites, 2.39 Å from an atom of Pd."}, "B": {"energy, eV": 1.8, "form": "The guest is on a site of Si, 0.55 Å from its centre. Empty or shared site: Si (3.7 Å from the guest). An atom of Si (2.4 Å from the guest) stands on a site of Pd. An atom of Pd (3.7 Å from the guest) lies off the sites, 2.25 Å from an atom of Si. An atom of Si (3.8 Å from the guest) lies off the sites, 2.4 Å from an atom of Pd."}, "C": {"energy, eV": 0.19, "form": "The guest is on a site of Pd, 0.41 Å from its centre. An atom of Pd (2.5 Å from the guest) lies off the sites, 2.42 Å from an atom of Si."}}, "hops": [{"from": "A", "to": "B", "in which": "an atom of Si moves 2.36 Å, the guest moves 2.3 Å and an atom of Pd moves 1.71 Å", "top, eV": 1.96}, {"from": "B", "to": "C", "in which": "an atom of Si moves 2.93 Å, the guest moves 1.98 Å, an atom of Pd moves 1.83 Å and an atom of Pd moves 1.81 Å", "top, eV": 2.25}, {"from": "C", "to": "B", "in which": "an atom of Si moves 2.93 Å, the guest moves 1.98 Å, an atom of Pd moves 1.83 Å and an atom of Pd moves 1.81 Å", "top, eV": 2.25}, {"from": "B", "to": "A", "in which": "an atom of Si moves 2.36 Å, the guest moves 2.3 Å and an atom of Pd moves 1.71 Å", "top, eV": 1.96}]}, "notes_on_the_results": {"doubts": ["With the quicker settings r²SCAN also found a structure 0.30 eV under the lowest interstitial, in which the defect has come apart or disordered the host. It isn't counted."]}, "run_times": ["r²SCAN relaxation of the perfect supercell, in our DFT code (108 atoms): 83 s on 16 vCPUs (AMD EPYC).", "r²SCAN single points at the full cutoff, on the fine mesh with a search for lower electronic states, and on the coarse mesh, in our DFT code, 6 runs (108 to 109 atoms): 28 to 41 s each on one H100.", "single points in PBEsol, RPBE, optB86b-vdW, in our DFT code, 2 runs (108 to 109 atoms): 11 to 39 s each on one H100.", "relaxations of a reference crystal or molecule in each functional, in our DFT code, 8 runs (1 to 9 atoms): 5 to 43 s each on 8 vCPUs (AMD EPYC, Intel Xeon).", "a search for forms and paths with the learned potential PET-OMat-S 1.0, which only proposes structures, 2 runs (109 atoms): 999 to 1,023 s each on 8 vCPUs (AMD EPYC, Intel Xeon).", "a stretch of the search for the lowest path, which is many r²SCAN relaxations and elastic bands, in our DFT code (109 atoms): 665 s on one H100."]}